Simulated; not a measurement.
{"series": "Adsorption of the methylsilanes on hydroxylated α-Al₂O₃(0001), with 15.3 bridging OH per nm²", "what_changes": "the number of methyl groups", "about": "These values are gathered from the members' own records, and the series may have further members that aren't given here. A pair of members is compared in the methods that have both. The methods disagree on it if two put it in opposite orders, each by more than any stated margin, and it's otherwise too close to tell if one is within that margin. Signs are counted likewise. A percentage is null where the mean size is within the margin. Agreement between methods doesn't show that they're right.", "quantities": [{"quantity": "adsorption energy, in eV", "methods_and_checks": ["Plane-wave PAW DFT, with one adsorbate in a periodic slab's cell. A learned potential proposed the poses, r²SCAN+rVV10 relaxed the best, and the other functionals took its lowest structure, which they relaxed again on metals and left as it was elsewhere, so another form may be lower in them. Each value is for the lowest structure found in which the adsorbate stays whole, counted from the clean slab and the free adsorbate, and is negative for binding. A member that reacted in every start, or in effect in its lowest structure, is missing. Reactions weren't searched for and no barrier was calculated, so a member with no remark on a lower product may be only metastable too. Members can also differ in their cell, as each one's coverage shows, and unlike surfaces in their slab's thickness and in how fully they're ended."], "members": [{"member": "SiH4", "note": "0.7 per nm²; no bond to the surface; its class is unchecked against measurements", "r²SCAN+rVV10": -0.3, "rev-vdW-DF2": -0.28, "RPBE-D3": -0.33, "HSE06-D3": -0.37, "ωB97M-V": -0.34}, {"member": "SiH3Me", "note": "0.7 per nm²; no bond to the surface; its class is unchecked against measurements", "r²SCAN+rVV10": -0.37, "rev-vdW-DF2": -0.34, "RPBE-D3": -0.42, "HSE06-D3": -0.45, "ωB97M-V": -0.41}, {"member": "SiH2Me2", "note": "0.7 per nm²; no bond to the surface; its class is unchecked against measurements", "r²SCAN+rVV10": -0.41, "rev-vdW-DF2": -0.37, "RPBE-D3": -0.47, "HSE06-D3": -0.5, "ωB97M-V": -0.44}, {"member": "SiHMe3", "note": "0.7 per nm²; no bond to the surface; its class is unchecked against measurements", "r²SCAN+rVV10": -0.43, "rev-vdW-DF2": -0.39, "RPBE-D3": -0.48, "HSE06-D3": -0.52, "ωB97M-V": -0.46}, {"member": "SiMe4", "note": "0.7 per nm²; no bond to the surface; its class is unchecked against measurements", "r²SCAN+rVV10": -0.44, "rev-vdW-DF2": -0.39, "RPBE-D3": -0.5, "HSE06-D3": -0.55, "ωB97M-V": -0.47}], "agreement": {"margin": 0.05, "all methods": {"on_each_member's_sign": {"agree": 5, "disagree": 0}, "on_each_pair's_order": {"agree": 4, "disagree": 0, "too_close_to_tell": 6}}, "rev-vdW-DF2 against r²SCAN+rVV10": {"on_each_member's_sign": {"agree": 5, "disagree": 0}, "on_each_pair's_order": {"agree": 4, "disagree": 0, "too_close_to_tell": 6}, "mean_difference": 0.036, "mean_absolute_difference_as_percent_of_the_mean_size": 9.2, "mean_absolute_difference_in_changes_between_members_as_percent_of_their_mean_size": 20.6}, "RPBE-D3 against r²SCAN+rVV10": {"on_each_member's_sign": {"agree": 5, "disagree": 0}, "on_each_pair's_order": {"agree": 6, "disagree": 0, "too_close_to_tell": 4}, "mean_difference": -0.05, "mean_absolute_difference_as_percent_of_the_mean_size": 12.8, "mean_absolute_difference_in_changes_between_members_as_percent_of_their_mean_size": 20.6}, "HSE06-D3 against r²SCAN+rVV10": {"on_each_member's_sign": {"agree": 5, "disagree": 0}, "on_each_pair's_order": {"agree": 6, "disagree": 0, "too_close_to_tell": 4}, "mean_difference": -0.088, "mean_absolute_difference_as_percent_of_the_mean_size": 22.6, "mean_absolute_difference_in_changes_between_members_as_percent_of_their_mean_size": 26.5}, "ωB97M-V against r²SCAN+rVV10": {"on_each_member's_sign": {"agree": 5, "disagree": 0}, "on_each_pair's_order": {"agree": 5, "disagree": 0, "too_close_to_tell": 5}, "mean_difference": -0.034, "mean_absolute_difference_as_percent_of_the_mean_size": 8.7, "mean_absolute_difference_in_changes_between_members_as_percent_of_their_mean_size": 8.8}}}]}